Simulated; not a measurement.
{"material": "P4/nmm BiOBr(001) on F-43m VFeSb(110)", "family": "junctions of semiconductors and insulators", "design": {"substrate": "VFeSb", "film": "BiOBr", "fit": 1}, "method": "One abrupt interface between two stoichiometric slabs in vacuum, at 0 K, with the film strained to the substrate. Indices are on the axes of each space group's standard setting. Each crystal was relaxed beforehand in r²SCAN+rVV10 in VASP. The learned potential PET-MAD ranked its faces and endings, and with D3 chose the arrangement, and but for magnetic metals and some other magnets set the film's thinning and inner displacements and each slab's far face, which DFT holds as they are. r²SCAN+rVV10 in our DFT code (PAW, 480 eV, dipole correction) relaxed up to 6 Å on each side of the interface, and the same atoms of each slab alone, for up to three pairs of endings. The values are those of the pair with the highest work of separation less the cost of its two cuts, which is the potential's less what the bare slabs gain in DFT. Band edges are those of the unstrained bulk crystals in HSE06, plus any spin–orbit shift from r²SCAN in VASP, lined up by the atoms' potentials in each slab's middle, and followed to the interface along any field there.", "check_against_measurements": {"summary": "The valence offsets were compared with published measurements on 103 pairs, whatever face was measured, and the conduction offsets on 40, many of them derived from measured gaps. They were 0.91 and 0.93 eV off (root mean square). Half of the valence offsets were within 0.38 eV, but 19 missed by over 1 eV, and the worst by 3.9 eV. Sorted afterwards, those with a face that is said to be made neutral by a partly filled plane, or with a warning of a field, did no better than predicting no change, and those with a gap of over 6 eV were about 1.2 eV off. The work and the dipole are unchecked. About a fifth of the library was added after this comparison: most of its magnets, ordered alloys and semimetals, every crystal of over 24 atoms, and those with Pr, Nd or a noble gas.", "properties": {"valence offset": {"bar": "missed, with a mean error in a change of 0.92 eV, against a bar of 0.35 and 1.76 for predicting no change", "least_change_taken_as_resolved": "0.95 eV"}, "conduction offset": {"bar": "missed, with a mean error in a change of 0.70 eV, against a bar of 0.35 and 1.42 for predicting no change", "least_change_taken_as_resolved": "0.95 eV"}}}, "warnings": ["Nothing tests how far the two crystals would react in time, or whether this interface could be grown. Other faces, endings or oxygen contents can give very different values."], "caution": "Some of these results are doubtful; see the notes after them.", "substrate": {"formula": "VFeSb", "space_group": "F-43m", "lattice_lengths_A": [5.738, 5.738, 5.738], "face": "(110)", "cells_in_the_ending": 1, "outer_planes_before_relaxing": "VFeSb, VFeSb at 2.0 Å", "on_the_relaxed_bare_face": "each element's outermost atom lies at a depth of 0.0 Å for Sb, 0.4 Å for Fe and 0.5 Å for V", "r2scan_rvv10_gap_without_spin_orbit_coupling_eV": 0.6, "spin_orbit_coupling_included": true, "bare_ionisation_energy_eV": 4.92}, "film": {"formula": "BiOBr", "space_group": "P4/nmm", "lattice_lengths_A": [3.926, 3.926, 8.146], "face": "(001)", "cells_in_the_ending": 1, "outer_planes_before_relaxing": "Br, Bi at 1.5 Å, O₂ at 2.8 Å", "on_the_relaxed_bare_face": "each element's outermost atom lies at a depth of 0.0 Å for Br, 1.6 Å for Bi and 2.8 Å for O", "note": "The lattice lengths are the unstrained crystal's, and the bare levels the strained film's.", "r2scan_rvv10_gap_without_spin_orbit_coupling_eV": 2.52, "spin_orbit_coupling_included": true, "bare_ionisation_energy_eV": 7.88}, "fit": "3 cells of BiOBr(001) on 2 of VFeSb(110), with [100] along [1-10], in 46.6 Å² and 120 atoms; the film is strained by +3.4% and −2.5% in the plane and −0.1% along its normal", "values": {"valence_offset_eV": -2.66, "work_of_separation_J_per_m2": 0.58, "shortest_distance_across_A": 2.53, "interface_dipole_eV": 0.31, "alignment": "staggered (type II), with the lower conduction edge in BiOBr and the higher valence edge in VFeSb"}, "standard_errors": {"valence_offset_eV": 0.2, "interface_dipole_eV": 0.2}, "definitions": {"valence_offset_eV": "The film's valence edge less the substrate's.", "work_of_separation_J_per_m2": "The energy to part the interface into two relaxed slabs, with the film still strained.", "shortest_distance_across_A": "The shortest distance between an atom of the substrate and one of the film.", "interface_dipole_eV": "How far joining raises the film's levels against the substrate's, from where a common vacuum level puts them.", "standard_errors": "Rough allowances for tied endings, a field in a slab, charge in r²SCAN's bands or a semimetal's gap on the k-mesh. They aren't statistical, and leave out the method's own error."}, "search": ["the learned potential PET-MAD, with D3's dispersion, relaxed 32 placings, and has a work of separation of 0.79 J/m² for this one", "VFeSb ends, before relaxing and in one cell of its face, in VFeSb, VFeSb at 2.0 Å", "BiOBr ends, before relaxing and in one cell of its face, in Br, Bi at 1.5 Å, O₂ at 2.8 Å"], "bonding": "shortest distance across 2.53 Å (Br–Fe, the film's atom first); contacts within 1.17 times their covalent radii and 0.7 Å of both atoms' shortest: Br–Fe 4.3 per nm² at 2.53–2.56 Å, Br–V 4.3 per nm² at 2.90 Å", "structure": {"cell_A": [[4.058, 0.0, 0.0], [0.0, 11.477, 0.0], [0.0, 0.0, 60.48]], "symbols": "V Fe Sb V Fe Sb V Fe Sb V Fe Sb V Fe Sb V Fe Sb V Fe Sb V Fe Sb V Fe Sb V Fe Sb V Fe Sb V Fe Sb V Fe Sb V Fe Sb V Fe Sb V Fe Sb V Fe Sb V Fe Sb V Fe Sb V Fe Sb V Fe Sb V Fe Sb Br Bi O O Bi Br Br Bi O O Bi Br Br Bi O O Bi Br Br Bi O O Bi Br Br Bi O O Bi Br Br Bi O O Bi Br Br Bi O O Bi Br Br Bi O O Bi Br Br Bi O O Bi Br", "substrate_atoms": 66, "positions_from_the_learned_potential_A": [[4.06, 11.33, 8.18], [2.03, 4.2, 8.18], [4.06, 2.68, 7.76], [2.03, 2.85, 9.88], [4.06, 1.35, 9.96], [2.03, 11.45, 10.1], [0.0, 11.43, 12.08], [2.03, 4.27, 12.1], [4.06, 2.83, 11.98], [2.03, 2.87, 14.06], [0.0, 1.43, 14.06], [2.03, 0.0, 14.06], [0.0, 0.0, 16.09], [2.03, 4.3, 16.09], [0.0, 2.87, 16.09], [2.03, 2.87, 18.12], [0.0, 1.43, 18.12], [2.03, 0.0, 18.12], [0.0, 0.0, 20.15], [2.03, 4.3, 20.15], [0.0, 2.87, 20.15], [2.03, 2.87, 22.17], [0.0, 1.43, 22.17], [2.03, 0.0, 22.17], [0.0, 11.46, 24.16], [2.03, 4.28, 24.17], [4.05, 2.85, 24.23], [2.03, 2.87, 26.3], [0.0, 1.4, 26.25], [2.03, 0.01, 26.14], [0.0, 11.39, 28.17], [2.02, 4.33, 28.23], [4.05, 2.74, 28.37], [4.06, 5.59, 8.18], [2.03, 9.94, 8.18], [4.06, 8.42, 7.76], [2.03, 8.59, 9.88], [4.06, 7.09, 9.96], [2.03, 5.71, 10.1], [0.0, 5.7, 12.08], [2.03, 10.01, 12.1], [4.06, 8.56, 11.98], [2.03, 8.61, 14.06], [0.0, 7.17, 14.06], [2.03, 5.74, 14.06], [0.0, 5.74, 16.09], [2.03, 10.04, 16.09], [0.0, 8.61, 16.09], [2.03, 8.61, 18.12], [0.0, 7.17, 18.12], [2.03, 5.74, 18.12], [0.0, 5.74, 20.15], [2.03, 10.04, 20.15], [0.0, 8.61, 20.15], [2.03, 8.61, 22.17], [0.0, 7.17, 22.17], [2.03, 5.74, 22.17], [0.0, 5.72, 24.17], [2.03, 10.02, 24.16], [4.06, 8.58, 24.23], [2.03, 8.61, 26.29], [0.0, 7.1, 26.24], [2.03, 5.71, 26.18], [0.0, 5.67, 28.09], [2.03, 10.03, 28.08], [0.0, 8.46, 28.37], [0.0, 6.07, 52.72], [2.03, 4.15, 51.14], [2.03, 6.07, 49.87], [0.0, 4.15, 49.93], [4.06, 6.07, 48.66], [2.04, 4.15, 47.13], [0.01, 6.07, 44.57], [2.04, 4.15, 43.02], [2.04, 6.07, 41.75], [0.01, 4.15, 41.81], [0.01, 6.06, 40.53], [2.04, 4.15, 38.99], [0.01, 6.07, 36.43], [2.03, 4.13, 34.99], [2.03, 6.04, 33.77], [0.0, 4.08, 33.72], [0.0, 6.1, 32.58], [2.03, 4.4, 30.77], [0.0, 2.24, 52.72], [2.03, 0.33, 51.14], [2.03, 2.24, 49.87], [0.0, 0.33, 49.93], [4.06, 2.24, 48.66], [2.04, 0.33, 47.13], [0.01, 2.24, 44.57], [2.04, 0.33, 43.02], [2.04, 2.24, 41.75], [0.01, 0.33, 41.81], [0.01, 2.24, 40.53], [2.04, 0.33, 38.99], [0.01, 2.24, 36.43], [2.03, 0.36, 34.93], [2.03, 2.23, 33.53], [0.0, 0.37, 33.66], [0.0, 2.28, 32.45], [2.03, 11.4, 30.14], [0.0, 9.89, 52.72], [2.03, 7.98, 51.14], [2.03, 9.89, 49.87], [0.0, 7.98, 49.93], [4.06, 9.89, 48.66], [2.04, 7.98, 47.13], [0.01, 9.89, 44.57], [2.04, 7.98, 43.02], [2.04, 9.89, 41.75], [0.01, 7.98, 41.81], [0.01, 9.89, 40.53], [2.04, 7.98, 38.99], [0.01, 9.89, 36.43], [2.03, 7.99, 35.06], [2.03, 9.94, 33.67], [0.0, 8.02, 33.82], [4.06, 9.84, 32.53], [2.03, 7.91, 31.19]], "relaxed_positions_A": [[4.06, 11.33, 8.18], [2.03, 4.2, 8.18], [4.06, 2.68, 7.76], [2.03, 2.85, 9.88], [4.06, 1.35, 9.96], [2.03, 11.45, 10.1], [0.0, 11.43, 12.08], [2.03, 4.27, 12.1], [4.06, 2.83, 11.98], [2.03, 2.87, 14.06], [0.0, 1.43, 14.06], [2.03, 0.0, 14.06], [0.0, 0.0, 16.09], [2.03, 4.3, 16.09], [0.0, 2.87, 16.09], [2.03, 2.87, 18.12], [0.0, 1.43, 18.12], [2.03, 0.0, 18.12], [0.0, 0.0, 20.15], [2.03, 4.3, 20.15], [0.0, 2.87, 20.15], [2.03, 2.87, 22.17], [0.0, 1.43, 22.17], [2.03, 0.0, 22.17], [0.0, 11.46, 24.17], [2.03, 4.3, 24.19], [4.06, 2.86, 24.23], [2.03, 2.9, 26.3], [0.0, 1.42, 26.27], [2.03, 0.04, 26.16], [0.0, 11.45, 28.18], [2.03, 4.37, 28.25], [4.06, 2.8, 28.34], [4.06, 5.59, 8.18], [2.03, 9.94, 8.18], [4.06, 8.42, 7.76], [2.03, 8.59, 9.88], [4.06, 7.09, 9.96], [2.03, 5.71, 10.1], [0.0, 5.7, 12.08], [2.03, 10.01, 12.1], [4.06, 8.56, 11.98], [2.03, 8.61, 14.06], [0.0, 7.17, 14.06], [2.03, 5.74, 14.06], [0.0, 5.74, 16.09], [2.03, 10.04, 16.09], [0.0, 8.61, 16.09], [2.03, 8.61, 18.12], [0.0, 7.17, 18.12], [2.03, 5.74, 18.12], [0.0, 5.74, 20.15], [2.03, 10.04, 20.15], [0.0, 8.61, 20.15], [2.03, 8.61, 22.17], [0.0, 7.17, 22.17], [2.03, 5.74, 22.17], [0.0, 5.72, 24.18], [2.03, 10.04, 24.18], [4.06, 8.59, 24.23], [2.03, 8.65, 26.31], [0.0, 7.13, 26.26], [2.03, 5.74, 26.19], [0.0, 5.73, 28.1], [2.03, 10.08, 28.12], [-0.0, 8.51, 28.36], [-0.0, 6.08, 52.74], [2.02, 4.16, 51.15], [2.03, 6.08, 49.89], [-0.0, 4.16, 49.95], [4.05, 6.08, 48.68], [2.03, 4.16, 47.14], [0.0, 6.07, 44.58], [2.03, 4.16, 43.04], [2.03, 6.07, 41.77], [0.0, 4.16, 41.82], [0.0, 6.07, 40.55], [2.03, 4.16, 39.01], [0.0, 6.07, 36.45], [2.03, 4.13, 34.9], [2.03, 6.04, 33.72], [0.0, 4.09, 33.66], [0.0, 6.11, 32.47], [2.03, 4.36, 30.77], [-0.0, 2.25, 52.74], [2.02, 0.33, 51.15], [2.03, 2.25, 49.89], [-0.0, 0.34, 49.95], [4.05, 2.25, 48.68], [2.03, 0.34, 47.14], [0.0, 2.25, 44.58], [2.03, 0.34, 43.04], [2.03, 2.25, 41.77], [0.0, 0.34, 41.82], [0.0, 2.25, 40.55], [2.03, 0.34, 39.01], [0.0, 2.25, 36.45], [2.03, 0.35, 34.88], [2.03, 2.23, 33.49], [0.0, 0.37, 33.66], [0.0, 2.27, 32.37], [2.03, 11.5, 30.25], [-0.0, 9.9, 52.74], [2.02, 7.99, 51.15], [2.03, 9.9, 49.89], [-0.0, 7.99, 49.95], [4.05, 9.9, 48.68], [2.03, 7.99, 47.14], [0.0, 9.9, 44.58], [2.03, 7.99, 43.04], [2.03, 9.9, 41.77], [0.0, 7.99, 41.82], [0.0, 9.9, 40.55], [2.03, 7.99, 39.01], [0.0, 9.9, 36.45], [2.03, 7.99, 34.96], [2.03, 9.94, 33.65], [0.0, 8.02, 33.77], [4.06, 9.86, 32.48], [2.03, 7.95, 31.14]], "largest_force_eV_per_A": 0.031}, "notes_on_the_results": {"known_limit": "Our DFT code often warns that a k-mesh, which is shifted off Γ, lacks the crystal's symmetry. For 107 bulk crystals with that warning, the HSE06 gaps were within 0.1 eV of VASP's. Its effect on the slabs is untested. ", "warnings": ["Alone, the slab of VFeSb has states deep in its gap, as a face that isn't fully reconstructed does. Its bare levels, the dipole and the work may therefore be far from a real surface's, and so may the line-up where the crystals hardly bond.", "In r²SCAN's narrower gaps the two crystals' bands overlap, so charge that passes between them may make the offsets too small."]}, "run_times": ["structure search with the learned potential PET-MAD and D3 (120 atoms): 265 s on 16 vCPUs (AMD EPYC).", "r²SCAN+rVV10 potentials and edges of a bulk crystal in our DFT code, 2 runs (3 to 6 atoms): 6 to 7 s each on 16 vCPUs (AMD EPYC, Intel Xeon).", "HSE06 band edges of a bulk crystal in our DFT code, 2 runs (3 to 6 atoms): 8 to 13 s each on 16 vCPUs (AMD EPYC).", "r²SCAN+rVV10 relaxation of a slab in our DFT code, 3 runs (54 to 120 atoms): 23 to 772 s each on 16 vCPUs (AMD EPYC).", "r²SCAN+rVV10 single point of a slab in our DFT code, 3 runs (54 to 120 atoms): 32 to 388 s each on 16 vCPUs (AMD EPYC, Intel Xeon)."]}